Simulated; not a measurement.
{"material": "P-4m2 HgCdTe₂(001) [zincblende (100)] on Pa-3 ZnSe₂(100)", "family": "junctions of semiconductors and insulators", "design": {"substrate": "ZnSe2", "film": "HgCdTe2", "fit": 1}, "method": "One abrupt interface between two stoichiometric slabs in vacuum, at 0 K, with the film strained to the substrate. Indices are on the axes of each space group's standard setting. Each crystal was relaxed beforehand in r²SCAN+rVV10 in VASP. The learned potential PET-MAD ranked its faces and endings, and with D3 chose the arrangement, and but for magnetic metals and some other magnets set the film's thinning and inner displacements and each slab's far face, which DFT holds as they are. r²SCAN+rVV10 in our DFT code (PAW, 480 eV, dipole correction) relaxed up to 6 Å on each side of the interface, and the same atoms of each slab alone, for up to three pairs of endings. The values are those of the pair with the highest work of separation less the cost of its two cuts, which is the potential's less what the bare slabs gain in DFT. Band edges are those of the unstrained bulk crystals in HSE06, plus any spin–orbit shift from r²SCAN in VASP, lined up by the atoms' potentials in each slab's middle, and followed to the interface along any field there.", "check_against_measurements": {"summary": "The valence offsets were compared with published measurements on 103 pairs, whatever face was measured, and the conduction offsets on 40, many of them derived from measured gaps. They were 0.91 and 0.93 eV off (root mean square). Half of the valence offsets were within 0.38 eV, but 19 missed by over 1 eV, and the worst by 3.9 eV. Sorted afterwards, those with a face that is said to be made neutral by a partly filled plane, or with a warning of a field, did no better than predicting no change, and those with a gap of over 6 eV were about 1.2 eV off. The work and the dipole are unchecked. About a fifth of the library was added after this comparison: most of its magnets, ordered alloys and semimetals, every crystal of over 24 atoms, and those with Pr, Nd or a noble gas.", "properties": {"valence offset": {"bar": "missed, with a mean error in a change of 0.92 eV, against a bar of 0.35 and 1.76 for predicting no change", "least_change_taken_as_resolved": "0.95 eV"}, "conduction offset": {"bar": "missed, with a mean error in a change of 0.70 eV, against a bar of 0.35 and 1.42 for predicting no change", "least_change_taken_as_resolved": "0.95 eV"}}}, "warnings": ["Spin–orbit coupling may close or invert HgCdTe₂'s gap, which these edges don't allow for, so they may be out by a few tenths of an eV.", "Under this face, HgCdTe₂'s ordered cell has planes with unlike shares of Hg and Cd, where a random alloy's are alike. So its bare levels and the values belong to this ordering and ending, and needn't be the alloy's.", "HgCdTe₂ is a small ordered cell, which stands for a crystal whose mixed atoms are usually disordered. Its gap and band edges may differ from a random one's by a few tenths of an eV.", "Nothing tests how far the two crystals would react in time, or whether this interface could be grown. Other faces, endings or oxygen contents can give very different values."], "caution": "Some of these results are doubtful; see the notes after them.", "substrate": {"formula": "ZnSe2", "space_group": "Pa-3", "lattice_lengths_A": [6.28, 6.28, 6.28], "face": "(100)", "cells_in_the_ending": 1, "outer_planes_before_relaxing": "Se₂, Zn₂ at 0.7 Å, Se₂ at 1.4 Å", "on_the_relaxed_bare_face": "each element's outermost atom lies at a depth of 0.0 Å for Se and 1.0 Å for Zn", "hse06_gap_eV": 1.65, "r2scan_rvv10_gap_without_spin_orbit_coupling_eV": 1.12, "spin_orbit_coupling_included": true, "bare_ionisation_energy_eV": 5.35, "bare_electron_affinity_eV": 3.7}, "film": {"formula": "HgCdTe2", "space_group": "P-4m2", "lattice_lengths_A": [4.609, 4.609, 6.555], "face": "(001)", "cells_in_the_ending": 2, "outer_planes_before_relaxing": "Hg, Te₂ at 1.6 Å", "on_the_relaxed_bare_face": "each element's outermost atom lies at a depth of 0.0 Å for Hg, 0.1 Å for Te and 1.9 Å for Cd", "note": "The lattice lengths are the unstrained crystal's, and the bare levels the strained film's.", "hse06_gap_eV": 0.43, "r2scan_rvv10_gap_without_spin_orbit_coupling_eV": 0.29, "spin_orbit_coupling_included": true, "bare_ionisation_energy_eV": 4.99, "bare_electron_affinity_eV": 4.55}, "fit": "2 cells of HgCdTe₂(001) on 1 of ZnSe₂(100), with [110] along [010], in 39.4 Å² and 80 atoms; the film is strained by −3.6% and −3.6% in the plane and +5.1% along its normal", "values": {"valence_offset_eV": 0.16, "conduction_offset_eV": -1.06, "work_of_separation_J_per_m2": 0.41, "shortest_distance_across_A": 3.37, "interface_dipole_eV": -0.2, "alignment": "straddling (type I), with the lower conduction edge in HgCdTe₂ and the higher valence edge in HgCdTe₂"}, "standard_errors": {}, "definitions": {"valence_offset_eV": "The film's valence edge less the substrate's.", "conduction_offset_eV": "The film's conduction edge less the substrate's.", "work_of_separation_J_per_m2": "The energy to part the interface into two relaxed slabs, with the film still strained.", "shortest_distance_across_A": "The shortest distance between an atom of the substrate and one of the film.", "interface_dipole_eV": "How far joining raises the film's levels against the substrate's, from where a common vacuum level puts them."}, "search": ["the learned potential PET-MAD, with D3's dispersion, relaxed 32 placings, and has a work of separation of 0.38 J/m² for this one", "ZnSe₂ ends, before relaxing and in one cell of its face, in Se₂, Zn₂ at 0.7 Å, Se₂ at 1.4 Å", "HgCdTe₂(001) is made neutral by a partly filled outer plane, and ends, before relaxing and in 2 cells of its face, in Hg, Te₂ at 1.6 Å", "HgCdTe₂'s indices are on its ordered cell's axes, and its (001) is the (100) face of its parent zincblende"], "other_endings": [], "bonding": "shortest distance across 3.37 Å (Te–Se, the film's atom first); contacts within 1.17 times their covalent radii and 0.7 Å of both atoms' shortest: none", "structure": {"cell_A": [[6.28, 0.0, 0.0], [0.0, 6.28, 0.0], [0.0, 0.0, 64.0]], "symbols": "Se Se Zn Zn Se Se Se Se Zn Zn Se Se Se Se Zn Zn Se Se Se Se Zn Zn Se Se Se Se Zn Zn Se Se Se Se Zn Zn Se Se Se Se Zn Zn Se Se Se Se Zn Zn Se Se Hg Te Te Cd Cd Te Te Hg Hg Te Te Cd Cd Te Te Hg Hg Te Te Cd Cd Te Te Hg Hg Te Te Cd Cd Te Te Hg", "substrate_atoms": 48, "positions_from_the_learned_potential_A": [[3.84, 3.96, 6.78], [5.58, 0.82, 6.78], [6.07, 3.19, 7.75], [3.36, 0.04, 7.74], [2.44, 2.52, 8.07], [0.7, 5.67, 8.07], [3.85, 5.58, 10.06], [5.58, 2.44, 10.06], [0.07, 6.25, 10.57], [3.08, 3.11, 10.57], [2.45, 0.69, 11.36], [0.69, 3.83, 11.36], [3.82, 3.82, 13.11], [5.6, 0.68, 13.11], [0.0, 3.14, 13.8], [3.14, 0.0, 13.8], [2.46, 2.46, 14.48], [0.68, 5.6, 14.48], [3.82, 5.6, 16.25], [5.6, 2.46, 16.25], [0.0, 0.0, 16.94], [3.14, 3.14, 16.94], [2.46, 0.68, 17.62], [0.68, 3.82, 17.62], [3.82, 3.82, 19.39], [5.6, 0.68, 19.39], [0.0, 3.14, 20.08], [3.14, 0.0, 20.08], [2.46, 2.46, 20.76], [0.68, 5.6, 20.76], [3.82, 5.6, 22.53], [5.6, 2.46, 22.53], [0.0, 0.0, 23.22], [3.14, 3.14, 23.22], [2.46, 0.68, 23.9], [0.68, 3.82, 23.9], [3.82, 3.82, 25.66], [5.59, 0.7, 25.65], [6.22, 3.12, 26.42], [3.2, 6.26, 26.4], [2.43, 2.46, 26.99], [0.71, 5.6, 26.94], [3.85, 5.65, 28.87], [5.57, 2.52, 28.93], [0.22, 0.05, 29.25], [2.96, 3.15, 29.35], [2.48, 0.74, 30.26], [0.67, 3.97, 30.21], [1.85, 2.45, 57.22], [6.27, 4.31, 57.09], [3.71, 0.6, 57.1], [1.86, 5.6, 55.33], [4.99, 2.45, 55.32], [3.41, 4.01, 53.61], [0.29, 0.89, 53.61], [1.85, 2.45, 51.88], [4.99, 5.59, 51.88], [0.28, 4.02, 50.15], [3.42, 0.88, 50.15], [1.85, 5.59, 48.43], [4.99, 2.45, 48.43], [3.42, 4.02, 46.72], [0.28, 0.88, 46.72], [1.85, 2.45, 44.99], [4.99, 5.59, 44.99], [0.28, 4.02, 43.26], [3.42, 0.88, 43.26], [1.85, 5.59, 41.54], [4.99, 2.45, 41.54], [3.42, 4.02, 39.82], [0.28, 0.88, 39.82], [1.85, 2.45, 38.09], [4.99, 5.59, 38.09], [0.28, 4.05, 36.36], [3.4, 0.85, 36.36], [1.84, 5.59, 34.6], [4.94, 2.49, 34.7], [3.16, 3.74, 32.85], [0.51, 1.22, 32.95], [5.01, 5.59, 32.58]], "relaxed_positions_A": [[3.84, 3.96, 6.78], [5.58, 0.82, 6.78], [6.07, 3.19, 7.75], [3.36, 0.04, 7.74], [2.44, 2.52, 8.07], [0.7, 5.67, 8.07], [3.85, 5.58, 10.06], [5.58, 2.44, 10.06], [0.07, 6.25, 10.57], [3.08, 3.11, 10.57], [2.45, 0.69, 11.36], [0.69, 3.83, 11.36], [3.82, 3.82, 13.11], [5.6, 0.68, 13.11], [0.0, 3.14, 13.8], [3.14, 0.0, 13.8], [2.46, 2.46, 14.48], [0.68, 5.6, 14.48], [3.82, 5.6, 16.25], [5.6, 2.46, 16.25], [0.0, 0.0, 16.94], [3.14, 3.14, 16.94], [2.46, 0.68, 17.62], [0.68, 3.82, 17.62], [3.82, 3.82, 19.39], [5.6, 0.68, 19.39], [0.0, 3.14, 20.08], [3.14, 0.0, 20.08], [2.46, 2.46, 20.76], [0.68, 5.6, 20.76], [3.82, 5.6, 22.53], [5.6, 2.46, 22.53], [0.0, 0.0, 23.22], [3.14, 3.14, 23.22], [2.46, 0.68, 23.9], [0.68, 3.82, 23.9], [3.83, 3.83, 25.67], [5.59, 0.7, 25.66], [6.22, 3.12, 26.43], [3.2, 6.26, 26.41], [2.43, 2.46, 27.0], [0.72, 5.6, 26.96], [3.86, 5.64, 28.88], [5.58, 2.5, 28.96], [0.25, 0.07, 29.28], [2.95, 3.17, 29.36], [2.52, 0.75, 30.29], [0.65, 3.98, 30.25], [1.83, 2.45, 57.19], [6.26, 4.31, 57.06], [3.7, 0.6, 57.07], [1.84, 5.6, 55.3], [4.98, 2.45, 55.29], [3.4, 4.01, 53.58], [0.28, 0.89, 53.58], [1.83, 2.46, 51.85], [4.97, 5.6, 51.85], [0.26, 4.03, 50.12], [3.4, 0.89, 50.12], [1.83, 5.6, 48.4], [4.97, 2.46, 48.4], [3.4, 4.03, 46.69], [0.26, 0.89, 46.69], [1.83, 2.46, 44.96], [4.97, 5.6, 44.96], [0.26, 4.03, 43.23], [3.4, 0.89, 43.23], [1.83, 5.6, 41.51], [4.97, 2.46, 41.51], [3.4, 4.03, 39.79], [0.26, 0.89, 39.79], [1.83, 2.46, 38.06], [4.97, 5.6, 38.06], [0.27, 4.05, 36.35], [3.38, 0.84, 36.35], [1.83, 5.59, 34.56], [4.93, 2.48, 34.69], [3.15, 3.73, 32.85], [0.49, 1.22, 32.94], [4.99, 5.59, 32.51]], "largest_force_eV_per_A": 0.025}, "notes_on_the_results": {"warnings": ["HgCdTe₂'s bare levels, and so the dipole, are those of its partly filled plane, and may be far from a real surface's. So may the line-up, where the crystals hardly bond.", "The joined cell has rearranged, moving an atom of Hg in HgCdTe₂ by 1.3 Å, and another search could end elsewhere.", "Alone, the slab of HgCdTe₂ has rearranged, moving an atom of Hg by 1.5 Å, much as in the joined cell. Its bare levels are that slab's, and the work is measured against it."]}, "run_times": ["structure search with the learned potential PET-MAD and D3 (80 atoms): 155 s on 16 vCPUs (Intel Xeon).", "r²SCAN+rVV10 potentials and edges of a bulk crystal in our DFT code, 2 runs (4 to 12 atoms): 4 s each on 16 vCPUs (AMD EPYC).", "HSE06 band edges of a bulk crystal in our DFT code, 2 runs (4 to 12 atoms): 8 to 35 s each on 16 vCPUs (AMD EPYC, Intel Xeon).", "r²SCAN+rVV10 relaxation of a slab in our DFT code, 3 runs (32 to 80 atoms): 63 to 372 s each on 16 vCPUs (AMD EPYC, Intel Xeon).", "r²SCAN+rVV10 single point of a slab in our DFT code, 3 runs (32 to 80 atoms): 33 to 219 s each on 16 vCPUs (AMD EPYC, Intel Xeon)."]}